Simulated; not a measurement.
{"material": "P4₂/n Hf₃Ge(100) on Pm-3m SrTiO₃(100)", "family": "metals on semiconductors and insulators", "design": {"substrate": "SrTiO3", "film": "Hf3Ge", "fit": 1}, "method": "One abrupt interface between two stoichiometric slabs in vacuum, at 0 K, with the film strained to the substrate. Indices are on the axes of each space group's standard setting. Each crystal was relaxed beforehand in r²SCAN+rVV10 in VASP. The learned potential PET-MAD ranked its faces and endings, and with D3 chose the arrangement, and but for magnetic metals and some other magnets set the film's thinning and inner displacements and each slab's far face, which DFT holds as they are. r²SCAN+rVV10 in our DFT code (PAW, 480 eV, dipole correction) relaxed up to 6 Å on each side of the interface, and the same atoms of each slab alone, for up to three pairs of endings. The values are those of the pair with the highest work of separation less the cost of its two cuts, which is the potential's less what the bare slabs gain in DFT. Band edges are those of the unstrained bulk crystals in HSE06, plus any spin–orbit shift from r²SCAN in VASP, lined up by the atoms' potentials in each slab's middle, and followed to the interface along any field there.", "check_against_measurements": {"summary": "The barriers were compared with published measurements on 249 pairs, whatever face was measured and with a pair's two barriers related by its measured gap, and were 0.45 eV off for electrons and 0.53 for holes (root mean square), with the largest misses on wide gaps. Their differences between two substrates under one metal beat predicting none, though for electrons only narrowly without the gaps of over 5 eV, but those between two metals on one substrate didn't: they were 0.44 eV off against 0.38, though 70% of those measured at 0.2 eV or more had the right sign. The works were compared with those of 62 pairs, mostly from liquid drops on ceramics or glass and then raised by 28% (the median by which the solid metals' calculated surface energies exceed their liquids' measured surface tensions), and were 0.76 J/m² too high on average, most of all on nitrides, SiC and diamond, and their differences were worse than predicting none (1.04 against 0.54 J/m²). The dipole is unchecked. Where two metals' barriers were calculated to differ by 0.65 eV or more, the measured difference was typically a third of that, so a ranking of metals is the calculation's, and may not hold in real contacts. The 25 electron barriers that were calculated at 0.6 eV or less, with 1.5 eV or more for holes, were 0.5 eV too low on average. About a fifth of the library was added after this comparison: most of its magnets, ordered alloys and semimetals, every crystal of over 24 atoms, and those with Pr, Nd or a noble gas. Eleven electron barriers with those metals, seven of them Cr's, were then 0.77 eV off, or 0.43 without Cr on BN, which was 2.2 eV too low. Three more were stopped unfinished.", "properties": {"electron barrier": {"bar": "missed, with an error in a change of substrate of 0.63 eV, against a bar of 0.40 and 1.31 for predicting no change", "least_change_taken_as_resolved": "0.65 eV"}, "hole barrier": {"bar": "missed, with an error in a change of substrate of 0.80 eV, against a bar of 0.40 and 1.71 for predicting no change", "least_change_taken_as_resolved": "0.8 eV"}}, "failed": {"a barrier's change between two metals on one substrate": "an error of 0.44 eV, against a bar of 0.40 and 0.38 for predicting no change", "work of separation": "an error in a change of 1.04 J/m², against a bar of 0.45 and 0.54 for predicting no change"}}, "known_limit": "Against measurements of liquid metals on crystals with a gap, this method's works of separation did worse than predicting no change. They are those of ideal, clean faces, and can be many times the measured ones, above all on diamond, SiC and nitrides.", "warnings": ["Only those faces of Hf₃Ge that have small cells were tried, so it may have one of lower energy.", "Nothing tests how far the two crystals would react in time, or whether this interface could be grown. Other faces, endings or oxygen contents can give very different values."], "caution": "Some of these results are doubtful; see the notes after them.", "substrate": {"formula": "SrTiO3", "space_group": "Pm-3m", "lattice_lengths_A": [3.902, 3.902, 3.902], "face": "(100)", "cells_in_the_ending": 1, "outer_planes_before_relaxing": "TiO₂, SrO at 2.0 Å", "on_the_relaxed_bare_face": "each element's outermost atom lies at a depth of 0.0 Å for O, 0.1 Å for Ti and 1.8 Å for Sr", "hse06_gap_eV": 3.34, "r2scan_rvv10_gap_without_spin_orbit_coupling_eV": 2.27, "spin_orbit_coupling_included": true, "bare_ionisation_energy_eV": 7.15, "bare_electron_affinity_eV": 3.82}, "film": {"formula": "Hf3Ge", "space_group": "P4_2/n", "lattice_lengths_A": [10.888, 10.888, 5.394], "face": "(100)", "cells_in_the_ending": 1, "outer_planes_before_relaxing": "Hf₂, Hf at 0.6 Å, HfGe at 1.2 Å, Hf at 1.5 Å", "on_the_relaxed_bare_face": "each element's outermost atom lies at a depth of 0.0 Å for Hf and 0.9 Å for Ge", "note": "The lattice lengths are the unstrained crystal's, and the bare levels the strained film's.", "bare_work_function_eV": 3.67}, "fit": "1 cell of Hf₃Ge(100) on 4 of SrTiO₃(100), with [001] along [011], in 60.9 Å² and 148 atoms; the film is strained by +2.3% and +1.4% in the plane and −1.2% along its normal", "values": {"electron_barrier_eV": 0.15, "hole_barrier_eV": 3.18, "work_of_separation_J_per_m2": 3.06, "shortest_distance_across_A": 2.1, "interface_dipole_eV": -0.3}, "standard_errors": {"work_of_separation_J_per_m2": 0.09, "electron_barrier_eV": 0.2, "hole_barrier_eV": 0.2, "interface_dipole_eV": 0.2, "shortest_distance_across_A": 0.01}, "definitions": {"electron_barrier_eV": "The substrate's conduction edge less the Fermi level.", "hole_barrier_eV": "The Fermi level less the substrate's valence edge.", "work_of_separation_J_per_m2": "The energy to part the interface into two relaxed slabs, with the film still strained.", "shortest_distance_across_A": "The shortest distance between an atom of the substrate and one of the film.", "interface_dipole_eV": "How far joining raises the film's levels against the substrate's, from where a common vacuum level puts them.", "standard_errors": "Rough allowances for tied endings, a field in a slab, charge in r²SCAN's bands or a semimetal's gap on the k-mesh. They aren't statistical, and leave out the method's own error."}, "search": ["the learned potential PET-MAD, with D3's dispersion, relaxed 48 placings of 6 pairs of endings, and has a work of separation of 3.18 J/m² for this one", "SrTiO₃ ends, before relaxing and in one cell of its face, in TiO₂, SrO at 2.0 Å", "Hf₃Ge ends, before relaxing and in one cell of its face, in Hf₂, Hf at 0.6 Å, HfGe at 1.2 Å, Hf at 1.5 Å"], "other_endings": ["in the same DFT with Hf₃Ge ending in HfGe, Hf₂ at 0.7 Å, Hf at 1.2 Å, HfGe at 1.8 Å, which ranks 0.09 J/m² behind: electron barrier 0.14 eV, hole barrier 3.20 eV, dipole −0.24 eV and work of separation 2.88 J/m², with a bare work function of 3.72 eV for Hf₃Ge and Hf–O nearest across (its joined cell's furthest atom, of Ge, moved 1.19 Å; less sure, for charge in r²SCAN's own bands)", "in the same DFT with Hf₃Ge ending in HfGe, HfGe at 0.8 Å, Hf₂ at 1.5 Å, Hf at 2.0 Å, which ranks 0.64 J/m² behind: electron barrier 0.04 eV, hole barrier 3.29 eV, dipole +0.05 eV and work of separation 2.41 J/m², with a bare work function of 3.91 eV for Hf₃Ge and Hf–O nearest across (its joined cell's furthest atom, of Ge, moved 1.24 Å; less sure, for charge in r²SCAN's own bands and a rearranged joined cell)", "another pair of endings ties with the first, in this ranking or in the potential's alone, so its values could have come first"], "bonding": "shortest distance across 2.10 Å (Hf–O, the film's atom first); contacts within 1.17 times their covalent radii and 0.7 Å of both atoms' shortest: Hf–O 18.1 per nm² at 2.10–2.32 Å, Hf–Ti 3.3 per nm² at 2.81–2.93 Å, Ge–Ti 1.6 per nm² at 2.90 Å", "structure": {"cell_A": [[3.902, 3.902, 0.0], [-7.804, 7.804, 0.0], [0.0, 0.0, 48.0]], "symbols": "Sr O Ti O O Sr O Ti O O Sr O Ti O O Sr O Ti O O Sr O Ti O O Sr O Ti O O Sr O Ti O O Sr O Ti O O Sr O Ti O O Sr O Ti O O Sr O Ti O O Sr O Ti O O Sr O Ti O O Sr O Ti O O Sr O Ti O O Sr O Ti O O Sr O Ti O O Sr O Ti O O Sr O Ti O O Sr O Ti O O Ge Hf Hf Ge Hf Hf Hf Hf Ge Hf Hf Ge Hf Hf Hf Hf Ge Hf Hf Ge Hf Hf Hf Hf Ge Hf Hf Ge Hf Hf Hf Hf Ge Hf Hf Ge Hf Hf Hf Hf Ge Hf Hf Ge Hf Hf Hf Hf", "substrate_atoms": 100, "positions_from_the_learned_potential_A": [[-3.9, 3.9, 6.97], [-1.95, 5.85, 6.76], [-1.95, 5.85, 8.66], [-3.9, 5.85, 8.71], [-1.95, 3.9, 8.71], [-3.9, 3.9, 10.72], [-1.95, 5.85, 10.68], [-1.95, 5.85, 12.61], [-3.9, 5.85, 12.61], [-1.95, 3.9, 12.61], [-3.9, 3.9, 14.56], [-1.95, 5.85, 14.56], [-1.95, 5.85, 16.51], [-3.9, 5.85, 16.51], [-1.95, 3.9, 16.51], [-3.9, 3.9, 18.46], [-1.95, 5.85, 18.46], [-1.94, 5.87, 20.4], [-3.9, 5.8, 20.45], [-1.9, 3.91, 20.5], [-3.81, 3.83, 22.35], [-1.9, 5.98, 22.41], [-2.06, 5.94, 24.36], [-3.93, 6.33, 24.23], [-1.92, 3.99, 24.37], [-3.9, 7.81, 6.97], [-1.95, 9.75, 6.76], [-5.85, 5.85, 8.66], [-3.9, 9.75, 8.71], [-1.95, 7.8, 8.71], [-3.9, 7.8, 10.72], [-1.95, 9.75, 10.68], [-1.95, 9.76, 12.61], [-3.9, 9.76, 12.61], [-1.95, 7.8, 12.61], [-3.9, 7.8, 14.56], [-1.95, 9.76, 14.56], [-1.95, 9.76, 16.51], [-3.9, 9.76, 16.51], [-1.95, 7.8, 16.51], [-3.9, 7.8, 18.46], [-1.95, 9.76, 18.46], [-1.95, 9.73, 20.35], [-3.93, 9.78, 20.43], [-1.99, 7.8, 20.36], [-3.93, 7.79, 22.14], [-2.0, 9.68, 22.33], [-1.96, 9.64, 24.18], [-3.96, 9.29, 24.32], [-1.45, 7.85, 24.6], [-7.8, 7.81, 6.97], [-5.86, 9.75, 6.76], [1.95, 1.95, 8.66], [-0.0, 1.95, 8.71], [-5.85, 7.8, 8.71], [-7.8, 7.8, 10.72], [-5.85, 9.75, 10.68], [-5.85, 9.76, 12.61], [0.0, 1.95, 12.61], [-5.85, 7.8, 12.61], [0.0, 0.0, 14.56], [-5.85, 9.76, 14.56], [-5.85, 9.76, 16.51], [0.0, 1.95, 16.51], [-5.85, 7.8, 16.51], [0.0, 0.0, 18.46], [-5.85, 9.76, 18.46], [1.92, 1.96, 20.36], [-0.0, 1.91, 20.37], [-5.82, 7.8, 20.43], [3.88, 3.9, 22.22], [1.8, 1.94, 22.41], [1.89, 2.03, 24.29], [0.24, 2.53, 25.15], [-6.24, 7.71, 24.45], [0.0, 3.9, 6.97], [1.95, 5.85, 6.76], [-1.95, 1.95, 8.66], [-0.0, 5.85, 8.71], [1.95, 3.9, 8.71], [0.0, 3.9, 10.72], [1.95, 5.85, 10.68], [1.95, 5.85, 12.61], [0.0, 5.85, 12.61], [1.95, 3.9, 12.61], [0.0, 3.9, 14.56], [1.95, 5.85, 14.56], [1.95, 5.85, 16.51], [0.0, 5.85, 16.51], [1.95, 3.9, 16.51], [0.0, 3.9, 18.46], [1.95, 5.85, 18.46], [-1.93, 1.95, 20.41], [0.03, 5.9, 20.49], [1.91, 3.9, 20.45], [-0.05, 3.97, 22.32], [-1.77, 1.94, 22.53], [-1.9, 1.92, 24.55], [0.16, 5.55, 24.38], [2.61, 3.85, 24.42], [-2.59, 7.2, 41.24], [-5.11, 5.69, 41.1], [-7.37, 7.99, 40.59], [1.82, 2.58, 40.57], [-0.28, 6.58, 39.93], [-0.69, 3.28, 39.65], [-4.01, 8.8, 39.56], [-3.06, 5.64, 38.98], [-5.8, 6.74, 38.75], [2.03, 4.54, 38.66], [1.16, 1.55, 37.89], [-2.73, 3.22, 37.73], [-1.59, 8.17, 37.61], [-0.66, 5.09, 37.13], [-3.85, 10.6, 36.74], [-4.28, 7.18, 36.45], [1.39, 3.57, 36.01], [-1.06, 2.08, 35.88], [-3.27, 4.29, 35.28], [-1.78, 6.75, 35.14], [-5.95, 8.89, 34.69], [-2.5, 9.33, 34.42], [-0.24, 4.69, 34.05], [2.88, 3.8, 33.61], [-2.12, 2.61, 33.38], [-3.78, 6.55, 33.26], [-0.81, 7.38, 32.51], [-6.37, 7.41, 32.39], [0.34, 2.33, 32.17], [-4.34, 9.23, 31.72], [-2.08, 4.59, 31.35], [1.33, 5.01, 31.12], [-2.81, 7.18, 30.59], [-5.2, 5.74, 30.47], [-7.42, 7.96, 29.9], [1.84, 2.55, 29.79], [-0.33, 6.72, 29.37], [-0.73, 3.33, 29.13], [-3.9, 8.86, 28.63], [-2.95, 5.76, 28.03], [-5.74, 6.82, 28.01], [1.96, 4.6, 28.0], [0.99, 1.85, 27.12], [-2.75, 3.14, 27.11], [-1.47, 8.12, 26.74], [-0.49, 4.44, 26.08], [-3.85, 10.82, 26.0], [-4.45, 7.72, 25.8]], "relaxed_positions_A": [[-3.9, 3.9, 6.97], [-1.95, 5.85, 6.76], [-1.95, 5.85, 8.66], [-3.9, 5.85, 8.71], [-1.95, 3.9, 8.71], [-3.9, 3.9, 10.72], [-1.95, 5.85, 10.68], [-1.95, 5.85, 12.61], [-3.9, 5.85, 12.61], [-1.95, 3.9, 12.61], [-3.9, 3.9, 14.56], [-1.95, 5.85, 14.56], [-1.95, 5.85, 16.51], [-3.9, 5.85, 16.51], [-1.95, 3.9, 16.51], [-3.9, 3.9, 18.46], [-1.95, 5.85, 18.46], [-1.94, 5.87, 20.41], [-3.9, 5.8, 20.46], [-1.89, 3.92, 20.51], [-3.81, 3.84, 22.39], [-1.88, 6.02, 22.41], [-2.07, 5.93, 24.33], [-3.94, 6.29, 24.18], [-1.88, 4.0, 24.35], [-3.9, 7.81, 6.97], [-1.95, 9.75, 6.76], [-5.85, 5.85, 8.66], [-3.9, 9.75, 8.71], [-1.95, 7.8, 8.71], [-3.9, 7.8, 10.72], [-1.95, 9.75, 10.68], [-1.95, 9.76, 12.61], [-3.9, 9.76, 12.61], [-1.95, 7.8, 12.61], [-3.9, 7.8, 14.56], [-1.95, 9.76, 14.56], [-1.95, 9.76, 16.51], [-3.9, 9.76, 16.51], [-1.95, 7.8, 16.51], [-3.9, 7.8, 18.46], [-1.95, 9.76, 18.46], [-1.94, 9.74, 20.37], [-3.94, 9.79, 20.43], [-2.0, 7.81, 20.37], [-3.92, 7.8, 22.13], [-2.02, 9.7, 22.35], [-1.99, 9.65, 24.22], [-3.97, 9.24, 24.33], [-1.54, 7.84, 24.66], [-7.8, 7.81, 6.97], [-5.86, 9.75, 6.76], [1.95, 1.95, 8.66], [-0.0, 1.95, 8.71], [-5.85, 7.8, 8.71], [-7.8, 7.8, 10.72], [-5.85, 9.75, 10.68], [-5.85, 9.76, 12.61], [0.0, 1.95, 12.61], [-5.85, 7.8, 12.61], [0.0, 0.0, 14.56], [-5.85, 9.76, 14.56], [-5.85, 9.76, 16.51], [0.0, 1.95, 16.51], [-5.85, 7.8, 16.51], [0.0, 0.0, 18.46], [-5.85, 9.76, 18.46], [1.92, 1.96, 20.36], [-0.01, 1.9, 20.37], [-5.83, 7.79, 20.42], [3.87, 3.9, 22.21], [1.78, 1.91, 22.41], [1.91, 1.99, 24.27], [0.2, 2.44, 25.15], [-6.29, 7.73, 24.61], [0.0, 3.9, 6.97], [1.95, 5.85, 6.76], [-1.95, 1.95, 8.66], [-0.0, 5.85, 8.71], [1.95, 3.9, 8.71], [0.0, 3.9, 10.72], [1.95, 5.85, 10.68], [1.95, 5.85, 12.61], [0.0, 5.85, 12.61], [1.95, 3.9, 12.61], [0.0, 3.9, 14.56], [1.95, 5.85, 14.56], [1.95, 5.85, 16.51], [0.0, 5.85, 16.51], [1.95, 3.9, 16.51], [0.0, 3.9, 18.46], [1.95, 5.85, 18.46], [-1.93, 1.96, 20.44], [0.03, 5.92, 20.49], [1.9, 3.9, 20.46], [-0.05, 3.99, 22.34], [-1.77, 1.93, 22.52], [-1.86, 1.91, 24.59], [0.16, 5.57, 24.42], [2.59, 3.8, 24.41], [-2.6, 7.16, 41.24], [-5.12, 5.65, 41.1], [-7.37, 7.95, 40.59], [1.81, 2.55, 40.57], [-0.28, 6.55, 39.93], [-0.69, 3.25, 39.65], [-4.02, 8.76, 39.56], [-3.07, 5.61, 38.98], [-5.8, 6.71, 38.75], [2.02, 4.5, 38.66], [1.16, 1.52, 37.89], [-2.74, 3.18, 37.73], [-1.59, 8.13, 37.61], [-0.67, 5.05, 37.13], [-3.86, 10.57, 36.74], [-4.29, 7.15, 36.45], [1.39, 3.54, 36.01], [-1.07, 2.04, 35.88], [-3.28, 4.25, 35.28], [-1.78, 6.71, 35.14], [-5.95, 8.86, 34.69], [-2.51, 9.29, 34.42], [-0.25, 4.65, 34.05], [2.87, 3.76, 33.61], [-2.12, 2.57, 33.38], [-3.78, 6.51, 33.26], [-0.81, 7.34, 32.51], [-6.37, 7.37, 32.39], [0.34, 2.29, 32.17], [-4.35, 9.2, 31.72], [-2.08, 4.56, 31.35], [1.31, 4.97, 31.12], [-2.81, 7.14, 30.59], [-5.19, 5.7, 30.45], [-7.46, 7.92, 29.9], [1.82, 2.48, 29.77], [-0.32, 6.66, 29.32], [-0.76, 3.21, 29.15], [-3.92, 8.8, 28.64], [-2.91, 5.72, 28.01], [-5.77, 6.78, 28.01], [1.89, 4.57, 28.0], [0.98, 1.77, 27.07], [-2.69, 3.12, 27.09], [-1.44, 8.13, 26.77], [-0.45, 4.43, 26.07], [-3.97, 10.77, 26.07], [-4.41, 7.61, 25.83]], "largest_force_eV_per_A": 0.079}, "notes_on_the_results": {"warnings": ["The Fermi level has reached r²SCAN's own conduction band, whose carriers hold it back, so the barriers are less sure. The edges are read just behind the relaxed atoms."]}, "run_times": ["structure search with the learned potential PET-MAD and D3 (148 atoms): 349 s on 16 vCPUs (Intel Xeon).", "r²SCAN+rVV10 potentials and edges of a bulk crystal in our DFT code (5 atoms): 4 s on 16 vCPUs (AMD EPYC).", "HSE06 band edges of a bulk crystal in our DFT code (5 atoms): 5 s on 16 vCPUs (Intel Xeon).", "r²SCAN+rVV10 relaxation of a slab in our DFT code, 7 runs (48 to 148 atoms): 89 to 1,594 s each on 16 vCPUs (AMD EPYC, Intel Xeon).", "r²SCAN+rVV10 single point of a slab in our DFT code, 3 runs (148 atoms): 261 to 407 s each on 60 vCPUs (AMD EPYC, Intel Xeon).", "r²SCAN+rVV10 single point of a slab in our DFT code, 4 runs (48 to 100 atoms): 106 to 279 s each on 16 vCPUs (AMD EPYC, Intel Xeon)."]}